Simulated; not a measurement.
{"formula": "Fr5KH6", "space_group": "C2/m", "property": "effective masses", "method": {"name": "r²SCAN+rVV10 without spin–orbit coupling or phonons, as the bare bands' conductivity masses, averaged over each edge's carriers at 300 K", "program": "The DFT code and BoltzTraP2 26.3.1", "known_error": "In our tests against HSE06 with spin–orbit coupling, r²SCAN's mean masses were 8% off for the electrons of 12 semiconductors and 13% off for the holes of nine, which were mostly too light."}, "notes": ["A carrier's mass is the harmonic mean over directions.", "The distance to the next band is the least at one k-point, among the states within 0.1 eV of the edge.", "Spin–orbit coupling on its heavy atoms can change the masses markedly.", "Coordinates of k are in the reciprocal axes of the conventional cell.", "The remaining notes are on the crystal's structure and ground state.", "Nearly all the compounds of Fr from which the hull is built are copies of like elements' compounds, so a missing competing phase is likelier than usual.", "The gap in r²SCAN+rVV10 is typically 20 to 30% too narrow, by our tests."], "structure": {"cell": {"a": 7.706, "b": 13.326, "c": 7.683, "beta": 109.56}, "sites": [["Fr", "2a", 0, 0, 0], ["Fr", "4g", 0, 0.3301, 0], ["Fr", "4h", 0, 0.1664, 0.5], ["K", "2d", 0, 0.5, 0.5], ["H", "4i", 0.2709, 0, 0.7418], ["H", "8j", 0.2327, 0.3455, 0.7354]], "relaxed_in": "r²SCAN+rVV10", "starting_structure": "a guess, made by putting other elements into another crystal's structure, with its cell estimated from like compounds, by learned potentials and a fit to DFT's volumes"}, "values": {"electron_mass_mₑ": 0.43, "electron_masses_by_direction_mₑ": {"at 15° from the normal to the ab plane": 0.4, "at 15° from a": 0.44, "along b": 0.45}, "electron_density_of_states_mass_mₑ": 0.66, "effective_density_of_conduction_states_at_300_K_per_cm3": 1.3e+19, "conduction_bottom_at": "Γ", "distance_to_the_next_conduction_band_eV": 0.96, "hole_mass_mₑ": 0.75, "hole_masses_by_direction_mₑ": {"at 6° from a": 0.67, "at 6° from the normal to the ab plane": 0.77, "along b": 0.83}, "hole_density_of_states_mass_mₑ": 1.3, "effective_density_of_valence_states_at_300_K_per_cm3": 3.6e+19, "valence_top_at": "zone-boundary point k = (0, 1, 0)", "distance_to_the_next_valence_band_eV": 0.26}, "ground_state": {"method": "r²SCAN+rVV10", "program": "dft", "energy_above_hull_meV_per_atom": 13, "magnetic_order": "none"}, "run_times": {"this_property": ["r²SCAN+rVV10 single point with band energies, 6 runs (12 atoms, 3×3×3 k-mesh): from 11 s (bands at 32 k-points) to 57 s (bands at 320 k-points) on 16 vCPUs, summing to 3.4 min.", "BoltzTraP2, band interpolation and Boltzmann transport (12 atoms, 4 bands, 595 irreducible k-points): 26 s on 4 vCPUs (AMD EPYC).", "Together these used 55 vCPU-minutes."]}}